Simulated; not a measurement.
{"formula": "Ca2YSbO6", "space_group": "Pc", "property": "effective masses", "method": {"name": "r²SCAN without spin–orbit coupling or phonons, as the bare bands' conductivity masses, averaged over each edge's carriers at 300 K", "program": "The DFT code and BoltzTraP2 26.3.1", "known_error": "We have no test on bands as narrow as its holes', whose masses depend strongly on the functional, and whose real carriers often hop as small polarons, while in our tests the electrons' masses of 12 semiconductors were 8% off HSE06's."}, "notes": ["A carrier's mass is the harmonic mean over directions.", "The distance to the next band is the least at one k-point, among the states within 0.1 eV of the edge.", "Coordinates of k are in the reciprocal axes of the conventional cell.", "The remaining notes are on the crystal's structure and ground state.", "The gap in r²SCAN is typically 20 to 30% too narrow, by our tests."], "structure": {"cell": {"a": 5.541, "b": 5.836, "c": 9.735, "beta": 124.14}, "sites": [["Ca", "2a", 0, 0.198, 0], ["Ca", "2a", 0.2304, 0.245, 0.7466], ["Y", "2a", 0.4531, 0.3133, 0.4886], ["Sb", "2a", 0.7325, 0.2456, 0.2478], ["O", "2a", 0.0873, 0.0751, 0.3083], ["O", "2a", 0.393, 0.4288, 0.1975], ["O", "2a", 0.5012, 0.046, 0.6716], ["O", "2a", 0.6217, 0.318, 0.0194], ["O", "2a", 0.8208, 0.1857, 0.4749], ["O", "2a", 0.9948, 0.4793, 0.8285]], "relaxed_in": "r²SCAN", "starting_structure": "a guess, made by putting other elements into another crystal's structure, and relaxing or resizing it with learned potentials"}, "values": {"electron_mass_mₑ": 0.53, "electron_masses_by_direction_mₑ": {"along b": 0.51, "along a": 0.51, "normal to the ab plane": 0.58}, "electron_density_of_states_mass_mₑ": 0.52, "effective_density_of_conduction_states_at_300_K_per_cm3": 9.3e+18, "conduction_bottom_at": "Γ", "distance_to_the_next_conduction_band_eV": 0.12, "hole_mass_mₑ": 5.0, "hole_masses_by_direction_mₑ": {"at 14° from the normal to the ab plane": 3.2, "along b": 6.8, "at 14° from a": 7.3}, "hole_density_of_states_mass_mₑ": 6.6, "effective_density_of_valence_states_at_300_K_per_cm3": 4.3e+20, "valence_top_at": "zone-boundary point k = (0.5, 0, 0)", "distance_to_the_next_valence_band_eV": 0.0}, "ground_state": {"method": "r²SCAN", "program": "dft", "energy_above_hull_meV_per_atom": 13, "magnetic_order": "none"}, "notes_on_the_results": {"notes": ["The remaining notes are on the crystal's structure and ground state.", "The crystal lies 13 meV per atom above another structure of this formula, one from our own calculations in space group P2_1/c."]}, "run_times": {"this_property": ["r²SCAN single point with band energies, 5 runs (20 atoms, 36 k-points): from 14 s (bands at 63 k-points) to 47 s (bands at 320 k-points) on 16 vCPUs (AMD EPYC), summing to 2.3 min.", "BoltzTraP2, band interpolation and Boltzmann transport (20 atoms, 8 bands, 558 irreducible k-points): 6 s on 4 vCPUs (AMD EPYC).", "Together these used 38 vCPU-minutes."]}}